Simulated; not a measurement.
{"material": "Cmm2 V₂MoO₈(010) on P-3m1 HfS₂(0001)", "family": "junctions of semiconductors and insulators", "design": {"substrate": "HfS2", "film": "V2MoO8", "fit": 1}, "method": "One abrupt interface between two stoichiometric slabs in vacuum, at 0 K, with the film strained to the substrate. Indices are on the axes of each space group's standard setting. Each crystal was relaxed beforehand in r²SCAN+rVV10 in VASP. The learned potential PET-MAD ranked its faces and endings, and with D3 chose the arrangement, and but for magnetic metals and some other magnets set the film's thinning and inner displacements and each slab's far face, which DFT holds as they are. r²SCAN+rVV10 in our DFT code (PAW, 480 eV, dipole correction) relaxed up to 6 Å on each side of the interface, and the same atoms of each slab alone, for up to three pairs of endings. The values are those of the pair with the highest work of separation less the cost of its two cuts, which is the potential's less what the bare slabs gain in DFT. Band edges are those of the unstrained bulk crystals in HSE06, plus any spin–orbit shift from r²SCAN in VASP, lined up by the atoms' potentials in each slab's middle, and followed to the interface along any field there.", "check_against_measurements": {"summary": "The valence offsets were compared with published measurements on 103 pairs, whatever face was measured, and the conduction offsets on 40, many of them derived from measured gaps. They were 0.91 and 0.93 eV off (root mean square). Half of the valence offsets were within 0.38 eV, but 19 missed by over 1 eV, and the worst by 3.9 eV. Sorted afterwards, those with a face that is said to be made neutral by a partly filled plane, or with a warning of a field, did no better than predicting no change, and those with a gap of over 6 eV were about 1.2 eV off. The work and the dipole are unchecked. About a fifth of the library was added after this comparison: most of its magnets, ordered alloys and semimetals, every crystal of over 24 atoms, and those with Pr, Nd or a noble gas.", "properties": {"valence offset": {"bar": "missed, with a mean error in a change of 0.92 eV, against a bar of 0.35 and 1.76 for predicting no change", "least_change_taken_as_resolved": "0.95 eV"}, "conduction offset": {"bar": "missed, with a mean error in a change of 0.70 eV, against a bar of 0.35 and 1.42 for predicting no change", "least_change_taken_as_resolved": "0.95 eV"}}}, "known_limit": "Our DFT code often warns that a k-mesh, which is shifted off Γ, lacks the crystal's symmetry. For 107 bulk crystals with that warning, the HSE06 gaps were within 0.1 eV of VASP's. Its effect on the slabs is untested.", "warnings": ["Nothing tests how far the two crystals would react in time, or whether this interface could be grown. Other faces, endings or oxygen contents can give very different values."], "caution": "Some of these results are doubtful; see the notes after them.", "substrate": {"formula": "HfS2", "space_group": "P-3m1", "lattice_lengths_A": [3.63, 3.63, 5.885], "face": "(0001)", "cells_in_the_ending": 1, "outer_planes_before_relaxing": "S, Hf at 1.4 Å, S at 2.9 Å", "on_the_relaxed_bare_face": "each element's outermost atom lies at a depth of 0.0 Å for S and 1.4 Å for Hf", "hse06_gap_eV": 1.85, "r2scan_rvv10_gap_without_spin_orbit_coupling_eV": 1.33, "spin_orbit_coupling_included": true, "bare_ionisation_energy_eV": 6.81, "bare_electron_affinity_eV": 4.96}, "film": {"formula": "V2MoO8", "space_group": "Cmm2", "lattice_lengths_A": [3.654, 19.198, 3.999], "face": "(010)", "cells_in_the_ending": 1, "outer_planes_before_relaxing": "O, VO at 0.4 Å, O at 2.1 Å", "on_the_relaxed_bare_face": "each element's outermost atom lies at a depth of 0.0 Å for O, 0.8 Å for V and 4.4 Å for Mo", "note": "The lattice lengths are the unstrained crystal's, and the bare levels the strained film's.", "hse06_gap_eV": 1.95, "r2scan_rvv10_gap_without_spin_orbit_coupling_eV": 1.01, "spin_orbit_coupling_included": true, "bare_ionisation_energy_eV": 8.48, "bare_electron_affinity_eV": 6.54}, "fit": "3 cells of V₂MoO₈(010) on 4 of HfS₂(0001), with [100] along [11-20], in 45.6 Å² and 147 atoms; the film is strained by +4.8% and −0.7% in the plane and −0.9% along its normal", "values": {"valence_offset_eV": -1.21, "conduction_offset_eV": -1.11, "work_of_separation_J_per_m2": 0.29, "shortest_distance_across_A": 2.97, "interface_dipole_eV": 0.46, "alignment": "staggered (type II), with the lower conduction edge in V₂MoO₈ and the higher valence edge in HfS₂"}, "standard_errors": {}, "definitions": {"valence_offset_eV": "The film's valence edge less the substrate's.", "conduction_offset_eV": "The film's conduction edge less the substrate's.", "work_of_separation_J_per_m2": "The energy to part the interface into two relaxed slabs, with the film still strained.", "shortest_distance_across_A": "The shortest distance between an atom of the substrate and one of the film.", "interface_dipole_eV": "How far joining raises the film's levels against the substrate's, from where a common vacuum level puts them."}, "search": ["the learned potential PET-MAD, with D3's dispersion, relaxed 32 placings, and has a work of separation of 0.37 J/m² for this one", "HfS₂ ends, before relaxing and in one cell of its face, in S, Hf at 1.4 Å, S at 2.9 Å", "V₂MoO₈ ends, before relaxing and in one cell of its face, in O, VO at 0.4 Å, O at 2.1 Å"], "other_endings": [], "bonding": "shortest distance across 2.97 Å (O–S, the film's atom first); contacts within 1.17 times their covalent radii and 0.7 Å of both atoms' shortest: none", "structure": {"cell_A": [[3.63, 0.0, 0.0], [0.0, 12.574, 0.0], [0.0, 0.0, 64.0]], "symbols": "S Hf S S Hf S S Hf S S Hf S S Hf S S Hf S S Hf S S Hf S S Hf S S Hf S S Hf S S Hf S S Hf S S Hf S S Hf S S Hf S O V O O Mo O O O O V O O V O O Mo O O O O V O O V O O Mo O O O O V O O V O O Mo O O O O V O O V O O Mo O O O O V O O V O O Mo O O O O V O O V O O Mo O O O O V O O V O O Mo O O O O V O O V O O Mo O O O O V O", "substrate_atoms": 48, "positions_from_the_learned_potential_A": [[1.81, 1.04, 6.83], [3.62, 12.56, 8.26], [3.63, 2.09, 9.7], [1.81, 1.05, 12.71], [0.0, 0.0, 14.15], [-0.0, 2.1, 15.58], [1.81, 1.05, 18.59], [0.0, 0.0, 20.03], [-0.0, 2.1, 21.47], [1.82, 1.12, 24.45], [0.0, 0.03, 25.87], [3.63, 2.09, 27.35], [3.63, 4.18, 6.83], [1.81, 3.13, 8.26], [1.81, 5.23, 9.7], [3.63, 4.19, 12.71], [1.81, 3.14, 14.15], [1.81, 5.24, 15.58], [3.63, 4.19, 18.59], [1.81, 3.14, 20.03], [1.81, 5.24, 21.47], [3.62, 4.23, 24.54], [1.81, 3.14, 25.96], [1.8, 5.27, 27.42], [1.81, 7.33, 6.83], [3.62, 6.27, 8.26], [3.63, 8.38, 9.7], [1.81, 7.33, 12.71], [3.63, 6.29, 14.15], [-0.0, 8.38, 15.58], [1.81, 7.33, 18.59], [3.63, 6.29, 20.03], [-0.0, 8.38, 21.47], [1.81, 7.32, 24.5], [3.62, 6.32, 25.96], [3.63, 8.45, 27.32], [3.63, 10.47, 6.83], [1.81, 9.42, 8.26], [1.81, 11.52, 9.7], [3.63, 10.48, 12.71], [1.81, 9.43, 14.15], [1.81, 11.53, 15.58], [3.63, 10.48, 18.59], [1.81, 9.43, 20.03], [1.81, 11.53, 21.47], [0.0, 10.5, 24.42], [1.81, 9.47, 25.87], [1.82, 11.56, 27.26], [3.44, 1.02, 57.17], [1.62, 1.39, 56.77], [1.62, 11.35, 56.95], [1.62, 1.16, 55.05], [1.65, 1.54, 53.18], [1.64, 11.61, 53.18], [3.45, 1.11, 53.19], [1.62, 1.17, 51.32], [1.62, 11.57, 49.64], [1.62, 1.63, 49.61], [3.44, 1.26, 49.21], [1.62, 1.25, 47.64], [3.43, 1.62, 47.23], [3.44, 11.57, 47.2], [3.44, 1.17, 45.53], [3.49, 1.56, 43.67], [3.47, 11.62, 43.67], [1.64, 1.11, 43.67], [3.43, 1.17, 41.81], [3.44, 11.57, 40.13], [3.44, 1.63, 40.1], [1.62, 1.26, 39.69], [3.44, 1.25, 38.13], [1.62, 1.62, 37.72], [1.62, 11.57, 37.68], [1.62, 1.17, 36.01], [1.5, 1.56, 34.1], [1.58, 11.54, 34.07], [3.39, 1.08, 34.23], [1.62, 1.21, 32.33], [1.6, 10.81, 30.09], [1.86, 0.02, 30.89], [3.49, 12.25, 31.26], [3.44, 5.21, 57.17], [1.62, 5.58, 56.77], [1.62, 2.97, 56.95], [1.62, 5.35, 55.05], [1.65, 5.73, 53.18], [1.64, 3.22, 53.18], [3.45, 5.3, 53.19], [1.62, 5.36, 51.32], [1.62, 3.19, 49.64], [1.62, 5.82, 49.61], [3.44, 5.45, 49.21], [1.62, 5.44, 47.64], [3.43, 5.81, 47.23], [3.44, 3.19, 47.2], [3.44, 5.36, 45.53], [3.49, 5.75, 43.67], [3.47, 3.24, 43.67], [1.64, 5.3, 43.67], [3.43, 5.36, 41.81], [3.44, 3.19, 40.13], [3.44, 5.82, 40.1], [1.62, 5.45, 39.69], [3.44, 5.44, 38.13], [1.62, 5.81, 37.72], [1.62, 3.19, 37.68], [1.62, 5.36, 36.01], [1.59, 5.68, 34.16], [1.54, 3.27, 34.13], [3.41, 5.27, 34.05], [1.61, 5.5, 32.15], [1.88, 0.99, 29.64], [1.52, 5.62, 30.46], [3.49, 5.13, 30.13], [3.44, 9.4, 57.17], [1.62, 9.77, 56.77], [1.62, 7.16, 56.95], [1.62, 9.54, 55.05], [1.65, 9.92, 53.18], [1.64, 7.42, 53.18], [3.45, 9.49, 53.19], [1.62, 9.55, 51.32], [1.62, 7.38, 49.64], [1.62, 10.01, 49.61], [3.44, 9.64, 49.21], [1.62, 9.63, 47.64], [3.43, 10.0, 47.23], [3.44, 7.38, 47.2], [3.44, 9.55, 45.53], [3.49, 9.94, 43.67], [3.47, 7.43, 43.67], [1.64, 9.49, 43.67], [3.43, 9.55, 41.81], [3.44, 7.38, 40.13], [3.44, 10.01, 40.1], [1.62, 9.64, 39.69], [3.44, 9.63, 38.13], [1.62, 10.0, 37.72], [1.62, 7.38, 37.68], [1.62, 9.55, 36.01], [1.57, 9.86, 34.17], [1.59, 7.36, 34.2], [3.42, 9.43, 34.15], [1.64, 9.33, 32.31], [1.55, 7.21, 30.12], [1.77, 9.24, 30.62], [3.4, 8.96, 30.34]], "relaxed_positions_A": [[1.81, 1.04, 6.83], [3.62, 12.56, 8.26], [3.63, 2.09, 9.7], [1.81, 1.05, 12.71], [0.0, 0.0, 14.15], [0.0, 2.1, 15.58], [1.81, 1.05, 18.59], [0.0, 0.0, 20.03], [0.0, 2.1, 21.47], [1.82, 1.12, 24.43], [0.01, 0.04, 25.85], [3.64, 2.1, 27.34], [3.63, 4.18, 6.83], [1.81, 3.13, 8.26], [1.81, 5.23, 9.7], [3.63, 4.19, 12.71], [1.81, 3.14, 14.15], [1.81, 5.24, 15.58], [3.63, 4.19, 18.59], [1.81, 3.14, 20.03], [1.81, 5.24, 21.47], [3.63, 4.25, 24.51], [1.82, 3.15, 25.93], [1.81, 5.27, 27.42], [1.81, 7.33, 6.83], [3.62, 6.27, 8.26], [3.63, 8.38, 9.7], [1.81, 7.33, 12.71], [3.63, 6.29, 14.15], [0.0, 8.38, 15.58], [1.81, 7.33, 18.59], [3.63, 6.29, 20.03], [0.0, 8.38, 21.47], [1.82, 7.32, 24.49], [3.63, 6.33, 25.95], [3.64, 8.45, 27.31], [3.63, 10.47, 6.83], [1.81, 9.42, 8.26], [1.81, 11.52, 9.7], [3.63, 10.48, 12.71], [1.81, 9.43, 14.15], [1.81, 11.53, 15.58], [3.63, 10.48, 18.59], [1.81, 9.43, 20.03], [1.81, 11.53, 21.47], [0.01, 10.51, 24.4], [1.82, 9.48, 25.84], [1.83, 11.56, 27.26], [3.46, 1.03, 57.18], [1.65, 1.4, 56.78], [1.65, 11.36, 56.96], [1.64, 1.17, 55.05], [1.67, 1.55, 53.19], [1.66, 11.62, 53.18], [3.47, 1.12, 53.19], [1.64, 1.18, 51.33], [1.65, 11.58, 49.65], [1.64, 1.64, 49.62], [3.46, 1.27, 49.21], [1.65, 1.26, 47.65], [3.46, 1.63, 47.24], [3.46, 11.58, 47.2], [3.46, 1.18, 45.53], [3.52, 1.57, 43.67], [3.5, 11.63, 43.67], [1.67, 1.12, 43.67], [3.46, 1.18, 41.81], [3.46, 11.58, 40.13], [3.46, 1.64, 40.1], [1.65, 1.27, 39.7], [3.46, 1.26, 38.13], [1.64, 1.63, 37.72], [1.65, 11.58, 37.69], [1.64, 1.18, 36.01], [1.5, 1.62, 34.12], [1.5, 11.52, 34.05], [3.39, 1.15, 34.25], [1.64, 1.23, 32.37], [1.62, 10.79, 30.11], [1.87, -0.02, 30.96], [3.5, 12.21, 31.35], [3.46, 5.22, 57.18], [1.65, 5.59, 56.78], [1.65, 2.98, 56.96], [1.64, 5.36, 55.05], [1.67, 5.74, 53.19], [1.66, 3.24, 53.18], [3.47, 5.31, 53.19], [1.64, 5.37, 51.33], [1.65, 3.2, 49.65], [1.64, 5.83, 49.62], [3.46, 5.46, 49.21], [1.65, 5.45, 47.65], [3.46, 5.82, 47.24], [3.46, 3.2, 47.2], [3.46, 5.37, 45.53], [3.52, 5.76, 43.67], [3.5, 3.25, 43.67], [1.67, 5.31, 43.67], [3.46, 5.37, 41.81], [3.46, 3.2, 40.13], [3.46, 5.83, 40.1], [1.65, 5.46, 39.7], [3.46, 5.45, 38.13], [1.64, 5.82, 37.72], [1.65, 3.2, 37.69], [1.64, 5.37, 36.01], [1.52, 5.63, 34.16], [1.54, 3.34, 34.13], [3.39, 5.25, 34.04], [1.64, 5.46, 32.17], [1.89, 0.94, 29.71], [1.53, 5.61, 30.47], [3.53, 5.12, 30.14], [3.46, 9.42, 57.18], [1.65, 9.78, 56.78], [1.65, 7.17, 56.96], [1.64, 9.56, 55.05], [1.67, 9.93, 53.19], [1.66, 7.43, 53.18], [3.47, 9.5, 53.19], [1.64, 9.56, 51.33], [1.65, 7.39, 49.65], [1.64, 10.02, 49.62], [3.46, 9.65, 49.21], [1.65, 9.65, 47.65], [3.46, 10.02, 47.24], [3.46, 7.39, 47.2], [3.46, 9.56, 45.53], [3.52, 9.95, 43.67], [3.5, 7.44, 43.67], [1.67, 9.5, 43.67], [3.46, 9.56, 41.81], [3.46, 7.39, 40.13], [3.46, 10.02, 40.1], [1.65, 9.65, 39.7], [3.46, 9.65, 38.13], [1.64, 10.02, 37.72], [1.65, 7.39, 37.69], [1.64, 9.56, 36.01], [1.47, 9.84, 34.18], [1.53, 7.33, 34.18], [3.38, 9.39, 34.19], [1.66, 9.32, 32.34], [1.58, 7.2, 30.14], [1.79, 9.22, 30.64], [3.41, 8.94, 30.39]], "largest_force_eV_per_A": 0.061}, "notes_on_the_results": {"warnings": ["In the slab of V₂MoO₈, the elements' potentials have shifted from the bulk's by amounts that differ by 0.32 eV, and their mean places its edges.", "Alone, the slab of V₂MoO₈ has states deep in its gap, as a face that isn't fully reconstructed does. Its bare levels, the dipole and the work may therefore be far from a real surface's, and so may the line-up where the crystals hardly bond.", "The joined cell has rearranged, moving an atom of O in V₂MoO₈ by 2.4 Å, and another search could end elsewhere.", "Alone, the slab of V₂MoO₈ has rearranged, moving an atom of O by 2.4 Å, much as in the joined cell. Its bare levels are that slab's, and the work is measured against it."]}, "run_times": ["structure search with the learned potential PET-MAD and D3 (147 atoms): 487 s on 16 vCPUs (AMD EPYC).", "r²SCAN+rVV10 potentials and edges of a bulk crystal in our DFT code, 2 runs (3 to 11 atoms): 5 to 14 s each on 16 vCPUs (AMD EPYC, Intel Xeon).", "HSE06 band edges of a bulk crystal in our DFT code, 2 runs (3 to 11 atoms): 8 to 19 s each on 16 vCPUs (AMD EPYC, Intel Xeon).", "r²SCAN+rVV10 relaxation of a slab in our DFT code, 3 runs (48 to 147 atoms): 21 to 818 s each on 16 vCPUs (AMD EPYC, Intel Xeon).", "r²SCAN+rVV10 single point of a slab in our DFT code, 3 runs (48 to 147 atoms): 21 to 415 s each on 16 vCPUs (Intel Xeon)."]}